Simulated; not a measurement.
{"series": "Clusters of 4 atoms on bare rutile TiO₂(110)", "what_changes": "the metal", "about": "These values are gathered from the members' own records, and the series may have further members that aren't given here. A pair of members is compared in the methods that have both. The methods disagree on it if two put it in opposite orders, each by more than any stated margin, and it's otherwise too close to tell if one is within that margin. Signs are counted likewise. A percentage is null where the mean size is within the margin. Agreement between methods doesn't show that they're right.", "quantities": [{"quantity": "heaped less flat, for the whole cluster (positive if flat is lower), in eV", "methods_and_checks": ["Slab DFT in our DFT code, on the lowest flat and heaped clusters that a search with learned potentials and DFT found. Each semilocal method relaxed those, and any hybrid's or VASP's values are single points. A positive binding is a gain. One that breaks or much stretches a bond of the slab counts as reacted, and is used only where no other was found, or where most clusters react. A cluster is heaped if an atom sits on top of others, or stands over 1.2 Å above one and clearly further from the slab, so an upright one counts. Any other is called flat, and can be tilted, puckered or even three-dimensional. Either may be a saddle. This method missed our own marks against measurements. In r²SCAN+rVV10, dimers' binding on metals had a median error of 47% (0.09 eV; always guessing the measured median gives 34%), too strong in 6 of 14, with the right sign in 10 of 11 changes over 0.1 eV. Lone atoms' binding, nearly all on metals, had a median error of 26% (0.53 eV; always guessing the measured median gives 15%), too strong in 21 of 26, with the right sign in 48 of 62 changes over 0.1 eV. Whether the flat cluster of six is the lower gave the observed wetting in 50 of 59 pairs, and wrongly said 'wets' in 9 and 'does not wet' in 0, while guessing that metals alone are wetted gets 50. No nitride, silica or passivated face was among these. The search can miss a form's lowest cluster, and the slab, its mesh or a sheet's cell can be too small. A search of twice the effort from another seed, on 25 random pairs whose surface mostly stays intact, ended over 0.1 eV lower for 8 of 129 structures and as much higher for 1 (by at most 1.2 eV, or 11% of that one's binding against free atoms). It found 6 forms that the first hadn't, and missed 3. With a denser mesh (and a metal one layer thicker) or a wider sheet, the binding per atom of 12 clusters of four against free atoms moved by at most 0.09 eV (2%). Heaped less flat moved by at most 0.11 eV (10% of its mean size), but for one case whose new search missed the lowest heap, by 2.0 eV."], "members": [{"member": "Ag", "note": "Its own record lists doubts.", "r²SCAN+rVV10": 0.13, "PBEsol": 0.02, "rev-vdW-DF2": 0.04, "HSE06+D3(BJ)": 0.09}, {"member": "Au", "r²SCAN+rVV10": 0.58, "PBEsol": 0.27, "rev-vdW-DF2": 0.39, "HSE06+D3(BJ)": 0.56}, {"member": "Bi", "r²SCAN+rVV10": -0.69, "PBEsol": -0.96, "rev-vdW-DF2": -0.77, "HSE06+D3(BJ)": -0.47}, {"member": "Co", "note": "Its own record lists doubts.", "r²SCAN+rVV10": 0.35, "PBEsol": -0.38, "rev-vdW-DF2": -0.2, "HSE06+D3(BJ)": 0.34}, {"member": "Cu", "note": "Its own record lists doubts.", "r²SCAN+rVV10": 0.14, "PBEsol": 0.01, "rev-vdW-DF2": 0.0, "HSE06+D3(BJ)": 0.29}, {"member": "Fe", "note": "Its own record lists doubts.", "r²SCAN+rVV10": 0.4, "PBEsol": 0.37, "rev-vdW-DF2": 0.25, "HSE06+D3(BJ)": 0.38}, {"member": "In", "note": "Its own record lists doubts.", "r²SCAN+rVV10": 0.5, "PBEsol": 0.32, "rev-vdW-DF2": 0.7, "HSE06+D3(BJ)": 0.45}, {"member": "Ir", "r²SCAN+rVV10": 0.26, "PBEsol": 0.02, "rev-vdW-DF2": 0.17, "HSE06+D3(BJ)": -0.04}, {"member": "Mg", "note": "Its own record lists doubts.", "r²SCAN+rVV10": 0.79, "PBEsol": 0.83, "rev-vdW-DF2": 0.75, "HSE06+D3(BJ)": 0.52}, {"member": "Mo", "note": "Its own record lists doubts.", "r²SCAN+rVV10": 0.54, "PBEsol": 0.4, "rev-vdW-DF2": 0.2, "HSE06+D3(BJ)": 0.4}, {"member": "Nb", "note": "A reacted structure lies 0.5 eV lower in r²SCAN+rVV10. Its own record lists doubts.", "r²SCAN+rVV10": 2.25, "HSE06+D3(BJ)": 2.26}, {"member": "Ni", "note": "Its own record lists doubts.", "r²SCAN+rVV10": -0.07, "PBEsol": -0.25, "rev-vdW-DF2": -0.35, "HSE06+D3(BJ)": -0.09}, {"member": "Pd", "note": "Its own record lists doubts.", "r²SCAN+rVV10": 0.06, "PBEsol": 0.08, "rev-vdW-DF2": 0.08, "HSE06+D3(BJ)": -0.15}, {"member": "Pt", "note": "Its own record lists doubts.", "r²SCAN+rVV10": -0.01, "PBEsol": 0.11, "rev-vdW-DF2": 0.08, "HSE06+D3(BJ)": -0.08}, {"member": "Re", "note": "Its own record lists doubts.", "r²SCAN+rVV10": -0.17, "PBEsol": -0.18, "rev-vdW-DF2": -0.02, "HSE06+D3(BJ)": 0.14}, {"member": "Rh", "r²SCAN+rVV10": 0.17, "PBEsol": -0.16, "rev-vdW-DF2": -0.07, "HSE06+D3(BJ)": -0.1}, {"member": "Ru", "note": "Its own record lists doubts.", "r²SCAN+rVV10": -0.06, "PBEsol": -0.32, "rev-vdW-DF2": -0.04, "HSE06+D3(BJ)": 0.25}, {"member": "Sb", "note": "Its own record lists doubts.", "r²SCAN+rVV10": -0.41, "PBEsol": -0.61, "rev-vdW-DF2": -0.5, "HSE06+D3(BJ)": -0.13}, {"member": "Ta", "note": "A reacted structure lies 1.1 eV lower in r²SCAN+rVV10. Its own record lists doubts.", "r²SCAN+rVV10": 2.33, "PBEsol": 2.37, "rev-vdW-DF2": 2.01, "HSE06+D3(BJ)": 2.28}, {"member": "Ti", "note": "A reacted structure lies 1.2 eV lower in r²SCAN+rVV10. Its own record lists doubts.", "r²SCAN+rVV10": 2.12, "PBEsol": 2.12, "HSE06+D3(BJ)": 2.28}, {"member": "W", "note": "Its own record lists doubts.", "r²SCAN+rVV10": 0.34, "PBEsol": 0.29, "rev-vdW-DF2": 0.01, "HSE06+D3(BJ)": 0.3}, {"member": "Zn", "note": "Its flat form's atoms differ in height by 0.8 Å, so that form isn't a level layer. Its own record lists doubts.", "r²SCAN+rVV10": 0.63, "PBEsol": 0.47, "rev-vdW-DF2": 0.33, "HSE06+D3(BJ)": 0.51}], "agreement": {"margin": 0.05, "all methods": {"on_each_member's_sign": {"agree": 12, "disagree": 6, "too_close_to_tell": 4}, "on_each_pair's_order": {"agree": 159, "disagree": 42, "too_close_to_tell": 30}}, "HSE06+D3(BJ) against r²SCAN+rVV10": {"on_each_member's_sign": {"agree": 16, "disagree": 4, "too_close_to_tell": 2}, "on_each_pair's_order": {"agree": 187, "disagree": 13, "too_close_to_tell": 31}, "mean_difference": -0.00864, "mean_absolute_difference_as_percent_of_the_mean_size": 23.6, "mean_absolute_difference_in_changes_between_members_as_percent_of_their_mean_size": 25.1}, "PBEsol against r²SCAN+rVV10": {"on_each_member's_sign": {"agree": 15, "disagree": 2, "too_close_to_tell": 4}, "on_each_pair's_order": {"agree": 171, "disagree": 20, "too_close_to_tell": 19}, "mean_difference": -0.148, "mean_absolute_difference_as_percent_of_the_mean_size": 33.0, "mean_absolute_difference_in_changes_between_members_as_percent_of_their_mean_size": 27.4}, "rev-vdW-DF2 against r²SCAN+rVV10": {"on_each_member's_sign": {"agree": 12, "disagree": 2, "too_close_to_tell": 6}, "on_each_pair's_order": {"agree": 147, "disagree": 18, "too_close_to_tell": 25}, "mean_difference": -0.138, "mean_absolute_difference_as_percent_of_the_mean_size": 43.0, "mean_absolute_difference_in_changes_between_members_as_percent_of_their_mean_size": 35.9}}}, {"quantity": "binding per atom, against lone adatoms, in eV", "methods_and_checks": ["Slab DFT in our DFT code, on the lowest flat and heaped clusters that a search with learned potentials and DFT found. Each semilocal method relaxed those, and any hybrid's or VASP's values are single points. A positive binding is a gain. One that breaks or much stretches a bond of the slab counts as reacted, and is used only where no other was found, or where most clusters react. A cluster is heaped if an atom sits on top of others, or stands over 1.2 Å above one and clearly further from the slab, so an upright one counts. Any other is called flat, and can be tilted, puckered or even three-dimensional. Either may be a saddle. This method missed our own marks against measurements. In r²SCAN+rVV10, dimers' binding on metals had a median error of 47% (0.09 eV; always guessing the measured median gives 34%), too strong in 6 of 14, with the right sign in 10 of 11 changes over 0.1 eV. Lone atoms' binding, nearly all on metals, had a median error of 26% (0.53 eV; always guessing the measured median gives 15%), too strong in 21 of 26, with the right sign in 48 of 62 changes over 0.1 eV. Whether the flat cluster of six is the lower gave the observed wetting in 50 of 59 pairs, and wrongly said 'wets' in 9 and 'does not wet' in 0, while guessing that metals alone are wetted gets 50. No nitride, silica or passivated face was among these. The search can miss a form's lowest cluster, and the slab, its mesh or a sheet's cell can be too small. A search of twice the effort from another seed, on 25 random pairs whose surface mostly stays intact, ended over 0.1 eV lower for 8 of 129 structures and as much higher for 1 (by at most 1.2 eV, or 11% of that one's binding against free atoms). It found 6 forms that the first hadn't, and missed 3. With a denser mesh (and a metal one layer thicker) or a wider sheet, the binding per atom of 12 clusters of four against free atoms moved by at most 0.09 eV (2%). Heaped less flat moved by at most 0.11 eV (10% of its mean size), but for one case whose new search missed the lowest heap, by 2.0 eV."], "members": [{"member": "Ag", "note": "Its own record lists doubts.", "r²SCAN+rVV10": 0.9, "PBEsol": 0.9, "rev-vdW-DF2": 0.85, "HSE06+D3(BJ)": 1.03}, {"member": "Al", "note": "The cluster that the energies use lies wholly beneath the slab's top layer, so they say nothing of how the metal binds to this surface or wets it. Its own record lists doubts.", "r²SCAN+rVV10": -0.36, "PBEsol": -0.56, "rev-vdW-DF2": -0.46, "HSE06+D3(BJ)": 0.29}, {"member": "Au", "r²SCAN+rVV10": 1.47, "PBEsol": 1.55, "rev-vdW-DF2": 1.44, "HSE06+D3(BJ)": 1.46}, {"member": "Bi", "r²SCAN+rVV10": 1.27, "PBEsol": 1.49, "rev-vdW-DF2": 1.35, "HSE06+D3(BJ)": 1.28}, {"member": "Co", "note": "In r²SCAN+rVV10 the lone adatom has sunk into the surface, while 4 of the 4 atoms of the cluster that the energies use lie over 1.5 Å higher. So its bindings against lone adatoms include the cost of bringing those up, and don't say how atoms bind when they meet on top of the surface. Its own record lists doubts.", "r²SCAN+rVV10": -0.12, "PBEsol": -0.19, "rev-vdW-DF2": 0.08, "HSE06+D3(BJ)": 0.2}, {"member": "Cu", "note": "Its own record lists doubts.", "r²SCAN+rVV10": 0.58, "PBEsol": 0.45, "rev-vdW-DF2": 0.46, "HSE06+D3(BJ)": 0.79}, {"member": "Fe", "note": "Its own record lists doubts.", "r²SCAN+rVV10": 0.49, "PBEsol": 0.52, "rev-vdW-DF2": 0.48, "HSE06+D3(BJ)": 0.29}, {"member": "In", "note": "Its own record lists doubts.", "r²SCAN+rVV10": -0.32, "PBEsol": -0.37, "rev-vdW-DF2": -0.42, "HSE06+D3(BJ)": -0.15}, {"member": "Ir", "r²SCAN+rVV10": 2.17, "HSE06+D3(BJ)": 1.97}, {"member": "Mg", "note": "Its own record lists doubts.", "r²SCAN+rVV10": -0.12, "PBEsol": -0.2, "rev-vdW-DF2": -0.21, "HSE06+D3(BJ)": 0.3}, {"member": "Mo", "note": "Its own record lists doubts.", "r²SCAN+rVV10": 1.38, "PBEsol": 1.77, "HSE06+D3(BJ)": 1.31}, {"member": "Nb", "note": "A reacted structure lies 0.5 eV lower in r²SCAN+rVV10. Its own record lists doubts.", "r²SCAN+rVV10": 0.84, "HSE06+D3(BJ)": 1.31}, {"member": "Ni", "note": "Its own record lists doubts.", "r²SCAN+rVV10": 0.56, "rev-vdW-DF2": 0.5, "HSE06+D3(BJ)": 0.44}, {"member": "Pd", "note": "Its own record lists doubts.", "r²SCAN+rVV10": 0.85, "PBEsol": 0.95, "rev-vdW-DF2": 0.83, "HSE06+D3(BJ)": 0.61}, {"member": "Pt", "note": "Its own record lists doubts.", "r²SCAN+rVV10": 1.56, "PBEsol": 1.66, "rev-vdW-DF2": 1.48, "HSE06+D3(BJ)": 1.44}, {"member": "Re", "note": "Its own record lists doubts.", "r²SCAN+rVV10": 2.25, "PBEsol": 2.2, "rev-vdW-DF2": 2.01, "HSE06+D3(BJ)": 2.57}, {"member": "Rh", "r²SCAN+rVV10": 1.03, "PBEsol": 1.18, "rev-vdW-DF2": 1.12, "HSE06+D3(BJ)": 0.72}, {"member": "Ru", "note": "Its own record lists doubts.", "r²SCAN+rVV10": 1.48, "PBEsol": 1.51, "rev-vdW-DF2": 1.45, "HSE06+D3(BJ)": 1.2}, {"member": "Sb", "note": "Its own record lists doubts.", "r²SCAN+rVV10": 1.17, "PBEsol": 1.1, "rev-vdW-DF2": 1.02, "HSE06+D3(BJ)": 1.82}, {"member": "Ta", "note": "A reacted structure lies 1.1 eV lower in r²SCAN+rVV10. Its own record lists doubts.", "r²SCAN+rVV10": 1.23, "HSE06+D3(BJ)": 1.39}, {"member": "Ti", "note": "A reacted structure lies 1.2 eV lower in r²SCAN+rVV10. Its own record lists doubts.", "r²SCAN+rVV10": -0.29, "PBEsol": -0.37, "HSE06+D3(BJ)": -0.1}, {"member": "W", "note": "Its own record lists doubts.", "r²SCAN+rVV10": 1.61, "PBEsol": 1.79, "rev-vdW-DF2": 1.58, "HSE06+D3(BJ)": 2.0}, {"member": "Zn", "note": "Its flat form's atoms differ in height by 0.8 Å, so that form isn't a level layer. Its own record lists doubts.", "r²SCAN+rVV10": 0.72, "PBEsol": 0.71, "rev-vdW-DF2": 0.39, "HSE06+D3(BJ)": 0.5}]}, {"quantity": "energy per atom over the bulk metal, in eV", "methods_and_checks": ["Slab DFT in our DFT code, on the lowest flat and heaped clusters that a search with learned potentials and DFT found. Each semilocal method relaxed those, and any hybrid's or VASP's values are single points. A positive binding is a gain. One that breaks or much stretches a bond of the slab counts as reacted, and is used only where no other was found, or where most clusters react. A cluster is heaped if an atom sits on top of others, or stands over 1.2 Å above one and clearly further from the slab, so an upright one counts. Any other is called flat, and can be tilted, puckered or even three-dimensional. Either may be a saddle. This method missed our own marks against measurements. In r²SCAN+rVV10, dimers' binding on metals had a median error of 47% (0.09 eV; always guessing the measured median gives 34%), too strong in 6 of 14, with the right sign in 10 of 11 changes over 0.1 eV. Lone atoms' binding, nearly all on metals, had a median error of 26% (0.53 eV; always guessing the measured median gives 15%), too strong in 21 of 26, with the right sign in 48 of 62 changes over 0.1 eV. Whether the flat cluster of six is the lower gave the observed wetting in 50 of 59 pairs, and wrongly said 'wets' in 9 and 'does not wet' in 0, while guessing that metals alone are wetted gets 50. No nitride, silica or passivated face was among these. The search can miss a form's lowest cluster, and the slab, its mesh or a sheet's cell can be too small. A search of twice the effort from another seed, on 25 random pairs whose surface mostly stays intact, ended over 0.1 eV lower for 8 of 129 structures and as much higher for 1 (by at most 1.2 eV, or 11% of that one's binding against free atoms). It found 6 forms that the first hadn't, and missed 3. With a denser mesh (and a metal one layer thicker) or a wider sheet, the binding per atom of 12 clusters of four against free atoms moved by at most 0.09 eV (2%). Heaped less flat moved by at most 0.11 eV (10% of its mean size), but for one case whose new search missed the lowest heap, by 2.0 eV."], "members": [{"member": "Ag", "note": "Its own record lists doubts.", "r²SCAN+rVV10": 1.19, "PBEsol": 1.25, "rev-vdW-DF2": 1.09}, {"member": "Al", "note": "The cluster that the energies use lies wholly beneath the slab's top layer, so they say nothing of how the metal binds to this surface or wets it. Its own record lists doubts.", "r²SCAN+rVV10": -0.94, "PBEsol": -0.83, "rev-vdW-DF2": -0.86}, {"member": "Au", "r²SCAN+rVV10": 1.31, "PBEsol": 1.36, "rev-vdW-DF2": 1.17}, {"member": "Co", "note": "Its own record lists doubts.", "r²SCAN+rVV10": 1.65, "PBEsol": 1.93, "rev-vdW-DF2": 1.8}, {"member": "Cu", "note": "Its own record lists doubts.", "r²SCAN+rVV10": 1.45, "PBEsol": 1.48, "rev-vdW-DF2": 1.31}, {"member": "Fe", "note": "Its own record lists doubts.", "r²SCAN+rVV10": 1.57, "PBEsol": 1.78, "rev-vdW-DF2": 1.66}, {"member": "Ir", "r²SCAN+rVV10": 2.74, "PBEsol": 2.85, "rev-vdW-DF2": 2.65}, {"member": "Mg", "note": "Its own record lists doubts.", "r²SCAN+rVV10": -0.53, "PBEsol": -0.42, "rev-vdW-DF2": -0.59}, {"member": "Mo", "note": "Its own record lists doubts.", "r²SCAN+rVV10": 2.18, "PBEsol": 2.19, "rev-vdW-DF2": 2.13}, {"member": "Nb", "note": "A reacted structure lies 0.5 eV lower in r²SCAN+rVV10. Its own record lists doubts.", "r²SCAN+rVV10": 1.19, "PBEsol": 1.24, "rev-vdW-DF2": 1.23}, {"member": "Ni", "note": "Its own record lists doubts.", "r²SCAN+rVV10": 1.65, "PBEsol": 1.76, "rev-vdW-DF2": 1.63}, {"member": "Pd", "note": "Its own record lists doubts.", "r²SCAN+rVV10": 1.58, "PBEsol": 1.64, "rev-vdW-DF2": 1.52}, {"member": "Pt", "note": "Its own record lists doubts.", "r²SCAN+rVV10": 1.97, "PBEsol": 2.04, "rev-vdW-DF2": 1.9}, {"member": "Re", "note": "Its own record lists doubts.", "r²SCAN+rVV10": 2.97, "PBEsol": 2.98, "rev-vdW-DF2": 2.86}, {"member": "Rh", "r²SCAN+rVV10": 2.11, "PBEsol": 2.3, "rev-vdW-DF2": 2.15}, {"member": "Ru", "note": "Its own record lists doubts.", "r²SCAN+rVV10": 2.62, "PBEsol": 2.74, "rev-vdW-DF2": 2.63}, {"member": "Ta", "note": "A reacted structure lies 1.1 eV lower in r²SCAN+rVV10. Its own record lists doubts.", "r²SCAN+rVV10": 1.57, "PBEsol": 1.54, "rev-vdW-DF2": 1.5}, {"member": "Ti", "note": "A reacted structure lies 1.2 eV lower in r²SCAN+rVV10. Its own record lists doubts.", "r²SCAN+rVV10": -0.08, "PBEsol": 0.03}, {"member": "W", "note": "Its own record lists doubts.", "r²SCAN+rVV10": 2.82, "PBEsol": 2.72, "rev-vdW-DF2": 2.65}, {"member": "Zn", "note": "Its flat form's atoms differ in height by 0.8 Å, so that form isn't a level layer. Its own record lists doubts.", "r²SCAN+rVV10": 0.58, "PBEsol": 0.62, "rev-vdW-DF2": 0.42}], "agreement": {"margin": 0.04, "all methods": {"on_each_member's_sign": {"agree": 19, "disagree": 0, "too_close_to_tell": 1}, "on_each_pair's_order": {"agree": 179, "disagree": 3, "too_close_to_tell": 8}}, "PBEsol against r²SCAN+rVV10": {"on_each_member's_sign": {"agree": 19, "disagree": 0, "too_close_to_tell": 1}, "on_each_pair's_order": {"agree": 181, "disagree": 2, "too_close_to_tell": 7}, "mean_difference": 0.08, "mean_absolute_difference_as_percent_of_the_mean_size": 5.7, "mean_absolute_difference_in_changes_between_members_as_percent_of_their_mean_size": 7.9}, "rev-vdW-DF2 against r²SCAN+rVV10": {"on_each_member's_sign": {"agree": 19, "disagree": 0}, "on_each_pair's_order": {"agree": 160, "disagree": 1, "too_close_to_tell": 10}, "mean_difference": -0.0437, "mean_absolute_difference_as_percent_of_the_mean_size": 5.1, "mean_absolute_difference_in_changes_between_members_as_percent_of_their_mean_size": 9.4}}}]}